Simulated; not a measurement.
{"formula": "CaP2", "space_group": "P2_1/c", "property": "orbital make-up of the electronic states", "method": {"name": "r²SCAN, with Löwdin's projections of the states", "program": "our DFT code", "known_error": "In our tests on 61 crystals, our DFT code and VASP agreed within 0.05 eV on a centre and 1 point on a share nine times in ten, but another choice of orbitals often changes a share by 10 to 60% of itself, and typically moves a centre by 0.1 eV, or by 0.3 for an early metal's d and 0.7 for a metal's p."}, "notes": ["Our DFT code projects the states on free atoms' orbitals, made orthogonal by Löwdin's method, and our own script averages over energy, so counts and shares are approximate.", "A shell's centre is the mean energy of the middle 80% of its filled states, over all its element's atoms, and its marks are the means around their 10% and 90% points. Its count includes its share of the bonds, so a formally empty shell has one too.", "Energies are from the valence-band top, and states are counted down to −17 eV. A shell may have gaps between its marks, so its centre is a mean and needn't be a level. Weight in a distant band can pull a mark far out, and the centre too.", "The shares of the highest filled and the lowest empty state are means over any states that are degenerate with them. Those within 0.3 eV can differ, since a flatter band nearby can outweigh that state.", "The rest of the states lies in shells that aren't named, such as most elements' outer s, or in no orbital, as between the atoms. Most metals' empty p shells aren't projected on, so their neighbours' counts and shares take in part of that weight.", "The empty d shell of Ca is projected on for the shares, and not for the counts.", "The d shell of Ca is wide enough to take in part of the neighbours' states, so its weight in the filled states can be too high."], "caution": "The crystal's structure or ground state is in some doubt; see the notes after the results.", "values": {"filled_shells": {"P 3p": {"electrons_per_atom": 3.9, "centre_eV": -3.35, "lower_mark_eV": -8.0, "upper_mark_eV": -0.8}}, "shares_within_0.3_eV_of_the_valence_band_top_percent": {"P 3p": 85, "Ca 3d": 8, "the rest": 7}, "shares_within_0.3_eV_of_the_conduction_band_bottom_percent": {"Ca 3d": 40, "P 3p": 35, "the rest": 25}, "shares_of_the_highest_filled_state_percent": {"P 3p": 91, "Ca 3d": 3, "the rest": 7}, "shares_of_the_lowest_empty_state_percent": {"Ca 3d": 54, "P 3p": 24, "the rest": 22}}, "structure": {"cell": {"a": 5.895, "b": 11.537, "c": 7.35, "beta": 127.43}, "sites": [["Ca", "2a", 0, 0, 0], ["Ca", "4e", 0.3135, 0.1687, 0.6988], ["P", "4e", 0.1413, 0.6832, 0.3182], ["P", "4e", 0.2575, 0.6336, 0.9072], ["P", "4e", 0.4306, 0.5973, 0.2666]], "relaxed_in": "r²SCAN", "starting_structure": "a guess, made by putting other elements into another crystal's structure, and relaxing or resizing it with learned potentials"}, "ground_state": {"method": "r²SCAN", "program": "our DFT code", "energy_above_hull_meV_per_atom": 45, "magnetic_order": "none"}, "notes_on_the_results": {"notes": ["The remaining notes are on the crystal's structure and ground state.", "Learned potentials relaxed some other structures of this formula and put them higher, and DFT didn't calculate them, so one may still be lower.", "At its size, the gap in r²SCAN is typically 20 to 40% too narrow, by our tests, and can be under half the real one."]}, "run_times": {"this_property": ["Our DFT code, r²SCAN single point with density of states, 2 runs (18 atoms, 75 k-points, 500-point k-mesh for the density of states): 39 to 40 s each on 16 vCPUs (AMD EPYC).", "Of these, the runs added for the analysis of the shells (methods run: r²SCAN) used 10 vCPU-minutes.", "Of these, the runs added for the analysis of the band edges (methods run: r²SCAN) used 11 vCPU-minutes.", "A calculation may also rest on runs that weren't added for it."]}}